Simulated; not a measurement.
{"material": "Cmcm CrB(010) on C2/m Al₂O₃(100)", "family": "metals on semiconductors and insulators", "design": {"substrate": "Al2O3 C2/m", "film": "CrB", "fit": 1}, "method": "One abrupt interface between two stoichiometric slabs in vacuum, at 0 K, with the film strained to the substrate. Indices are on the axes of each space group's standard setting. Each crystal was relaxed beforehand in r²SCAN+rVV10 in VASP. The learned potential PET-MAD ranked its faces and endings, and with D3 chose the arrangement, and but for magnetic metals and some other magnets set the film's thinning and inner displacements and each slab's far face, which DFT holds as they are. r²SCAN+rVV10 in our DFT code (PAW, 480 eV, dipole correction) relaxed up to 6 Å on each side of the interface, and the same atoms of each slab alone, for up to three pairs of endings. The values are those of the pair with the highest work of separation less the cost of its two cuts, which is the potential's less what the bare slabs gain in DFT. Band edges are those of the unstrained bulk crystals in HSE06, plus any spin–orbit shift from r²SCAN in VASP, lined up by the atoms' potentials in each slab's middle, and followed to the interface along any field there.", "check_against_measurements": {"summary": "The barriers were compared with published measurements on 249 pairs, whatever face was measured and with a pair's two barriers related by its measured gap, and were 0.45 eV off for electrons and 0.53 for holes (root mean square), with the largest misses on wide gaps. Their differences between two substrates under one metal beat predicting none, though for electrons only narrowly without the gaps of over 5 eV, but those between two metals on one substrate didn't: they were 0.44 eV off against 0.38, though 70% of those measured at 0.2 eV or more had the right sign. The works were compared with those of 62 pairs, mostly from liquid drops on ceramics or glass and then raised by 28% (the median by which the solid metals' calculated surface energies exceed their liquids' measured surface tensions), and were 0.76 J/m² too high on average, most of all on nitrides, SiC and diamond, and their differences were worse than predicting none (1.04 against 0.54 J/m²). The dipole is unchecked. Where two metals' barriers were calculated to differ by 0.65 eV or more, the measured difference was typically a third of that, so a ranking of metals is the calculation's, and may not hold in real contacts. The 25 electron barriers that were calculated at 0.6 eV or less, with 1.5 eV or more for holes, were 0.5 eV too low on average. About a fifth of the library was added after this comparison: most of its magnets, ordered alloys and semimetals, every crystal of over 24 atoms, and those with Pr, Nd or a noble gas. Eleven electron barriers with those metals, seven of them Cr's, were then 0.77 eV off, or 0.43 without Cr on BN, which was 2.2 eV too low. Three more were stopped unfinished.", "properties": {"electron barrier": {"bar": "missed, with an error in a change of substrate of 0.63 eV, against a bar of 0.40 and 1.31 for predicting no change", "least_change_taken_as_resolved": "0.65 eV"}, "hole barrier": {"bar": "missed, with an error in a change of substrate of 0.80 eV, against a bar of 0.40 and 1.71 for predicting no change", "least_change_taken_as_resolved": "0.8 eV"}}, "failed": {"a barrier's change between two metals on one substrate": "an error of 0.44 eV, against a bar of 0.40 and 0.38 for predicting no change", "work of separation": "an error in a change of 1.04 J/m², against a bar of 0.45 and 0.54 for predicting no change"}}, "known_limit": "Against measurements of liquid metals on crystals with a gap, this method's works of separation did worse than predicting no change. They are those of ideal, clean faces, and can be many times the measured ones, above all on diamond, SiC and nitrides. Our DFT code often warns that a k-mesh, which is shifted off Γ, lacks the crystal's symmetry. For 107 bulk crystals with that warning, the HSE06 gaps were within 0.1 eV of VASP's. Its effect on the slabs is untested.", "warnings": ["Nothing tests how far the two crystals would react in time, or whether this interface could be grown. Other faces, endings or oxygen contents can give very different values."], "substrate": {"formula": "Al2O3", "space_group": "C2/m", "lattice_lengths_A": [11.754, 2.903, 5.61], "face": "(100)", "cells_in_the_ending": 1, "outer_planes_before_relaxing": "AlO₂, Al at 0.9 Å, O₂ at 2.0 Å", "on_the_relaxed_bare_face": "each element's outermost atom lies at a depth of 0.0 Å for O and 0.3 Å for Al", "hse06_gap_eV": 6.64, "r2scan_rvv10_gap_without_spin_orbit_coupling_eV": 5.57, "spin_orbit_coupling_included": false, "bare_ionisation_energy_eV": 7.94, "bare_electron_affinity_eV": 1.3}, "film": {"formula": "CrB", "space_group": "Cmcm", "lattice_lengths_A": [2.905, 7.79, 2.899], "face": "(010)", "cells_in_the_ending": 1, "outer_planes_before_relaxing": "Cr, B at 0.6 Å, B at 1.6 Å, Cr at 2.3 Å", "on_the_relaxed_bare_face": "each element's outermost atom lies at a depth of 0.0 Å for Cr and 0.4 Å for B", "note": "The lattice lengths are the unstrained crystal's, and the bare levels the strained film's.", "bare_work_function_eV": 4.34}, "fit": "2 cells of CrB(010) on 1 of Al₂O₃(100), with [100] along [010], in 16.3 Å² and 64 atoms; the film is strained by −0.1% and −3.2% in the plane and +0.9% along its normal", "values": {"electron_barrier_eV": 1.98, "hole_barrier_eV": 4.66, "work_of_separation_J_per_m2": 2.48, "shortest_distance_across_A": 2.07, "interface_dipole_eV": 1.06}, "standard_errors": {}, "definitions": {"electron_barrier_eV": "The substrate's conduction edge less the Fermi level.", "hole_barrier_eV": "The Fermi level less the substrate's valence edge.", "work_of_separation_J_per_m2": "The energy to part the interface into two relaxed slabs, with the film still strained.", "shortest_distance_across_A": "The shortest distance between an atom of the substrate and one of the film.", "interface_dipole_eV": "How far joining raises the film's levels against the substrate's, from where a common vacuum level puts them."}, "search": ["the learned potential PET-MAD, with D3's dispersion, relaxed 32 placings of 2 pairs of endings, and has a work of separation of 2.69 J/m² for this one", "Al₂O₃ ends, before relaxing and in one cell of its face, in AlO₂, Al at 0.9 Å, O₂ at 2.0 Å", "CrB ends, before relaxing and in one cell of its face, in Cr, B at 0.6 Å, B at 1.6 Å, Cr at 2.3 Å"], "other_endings": ["in the same DFT with CrB ending in B, Cr at 0.6 Å, Cr at 2.3 Å, B at 2.9 Å, which ranks 0.93 J/m² behind: electron barrier 2.43 eV, hole barrier 4.20 eV, dipole +1.26 eV and work of separation 1.29 J/m², with a bare work function of 5.00 eV for CrB and B–Al nearest across (its joined cell's furthest atom, of B, moved 0.35 Å)"], "bonding": "shortest distance across 2.07 Å (Cr–O, the film's atom first); contacts within 1.17 times their covalent radii and 0.7 Å of both atoms' shortest: Cr–O 12.3 per nm² at 2.07–2.09 Å", "structure": {"cell_A": [[2.903, 0.0, 0.0], [0.0, 5.61, 0.0], [0.0, 0.0, 46.08]], "symbols": "O O Al Al O O Al Al O O O O Al Al O O Al Al O O O O Al Al O O Al Al O O O O Al Al O O Al Al O O Cr B B Cr Cr B B Cr Cr B B Cr Cr B B Cr Cr B B Cr Cr B B Cr", "substrate_atoms": 40, "positions_from_the_learned_potential_A": [[1.45, 1.14, 6.62], [1.45, 4.31, 6.64], [0.0, 5.53, 6.88], [1.45, 2.72, 7.46], [0.0, 2.7, 8.47], [0.0, 5.56, 8.7], [1.45, 5.52, 9.66], [0.0, 2.8, 10.35], [1.45, 3.97, 10.45], [1.45, 1.45, 10.55], [0.0, 2.64, 12.3], [2.9, 0.11, 12.43], [1.45, 1.28, 12.47], [0.0, 4.16, 13.24], [1.45, 4.11, 14.22], [1.45, 1.41, 14.33], [0.0, 1.36, 15.31], [1.45, 4.23, 16.08], [0.0, 5.41, 16.12], [2.9, 2.88, 16.25], [1.45, 4.06, 18.0], [1.45, 1.53, 18.13], [0.0, 2.71, 18.17], [1.45, 5.59, 18.94], [0.0, 5.54, 19.92], [0.0, 2.83, 20.03], [1.45, 2.78, 21.01], [0.0, 0.05, 21.78], [1.45, 1.23, 21.82], [1.45, 4.31, 21.95], [0.0, 5.48, 23.72], [0.0, 2.96, 23.84], [1.45, 4.13, 23.85], [0.0, 1.4, 24.64], [1.45, 1.37, 25.63], [1.45, 4.23, 25.74], [0.0, 4.2, 26.71], [1.45, 1.4, 27.53], [0.0, 2.64, 27.54], [0.0, 0.15, 27.55], [0.0, 4.2, 39.46], [1.46, 2.8, 39.04], [1.45, 4.2, 37.93], [0.0, 2.8, 37.27], [1.46, 4.2, 35.66], [0.0, 2.8, 35.04], [0.0, 4.2, 34.01], [1.46, 2.8, 33.39], [0.0, 4.2, 31.77], [1.45, 2.8, 31.12], [1.46, 4.2, 30.05], [0.0, 2.81, 29.58], [0.0, 1.39, 39.46], [1.46, 5.6, 39.04], [1.45, 1.39, 37.93], [0.0, 5.6, 37.27], [1.46, 1.39, 35.66], [0.0, 5.6, 35.04], [0.0, 1.39, 34.01], [1.46, 5.6, 33.39], [0.0, 1.39, 31.75], [1.45, 5.6, 31.12], [1.46, 1.39, 30.02], [0.0, 5.59, 29.58]], "relaxed_positions_A": [[1.45, 1.14, 6.62], [1.45, 4.31, 6.64], [0.0, 5.53, 6.88], [1.45, 2.72, 7.46], [0.0, 2.7, 8.47], [0.0, 5.56, 8.7], [1.45, 5.52, 9.66], [0.0, 2.8, 10.35], [1.45, 3.97, 10.45], [1.45, 1.45, 10.55], [0.0, 2.64, 12.3], [2.9, 0.11, 12.43], [1.45, 1.28, 12.47], [0.0, 4.16, 13.24], [1.45, 4.11, 14.22], [1.45, 1.41, 14.33], [0.0, 1.36, 15.31], [1.45, 4.23, 16.08], [0.0, 5.41, 16.12], [2.9, 2.88, 16.25], [1.45, 4.06, 18.0], [1.45, 1.53, 18.13], [0.0, 2.71, 18.17], [1.45, 5.59, 18.94], [0.0, 5.54, 19.92], [0.0, 2.83, 20.03], [1.45, 2.78, 21.01], [0.0, 0.05, 21.78], [1.45, 1.23, 21.82], [1.45, 4.31, 21.95], [0.0, 5.48, 23.71], [0.0, 2.95, 23.82], [1.45, 4.13, 23.87], [0.0, 1.4, 24.65], [1.45, 1.37, 25.63], [1.45, 4.23, 25.74], [0.0, 4.21, 26.71], [1.45, 1.4, 27.52], [0.0, 2.64, 27.54], [0.0, 0.15, 27.55], [0.0, 4.2, 39.51], [1.45, 2.8, 39.08], [1.45, 4.2, 37.98], [0.0, 2.8, 37.32], [1.45, 4.2, 35.7], [0.0, 2.8, 35.08], [0.0, 4.2, 34.05], [1.45, 2.8, 33.41], [0.0, 4.2, 31.8], [1.45, 2.8, 31.12], [1.45, 4.2, 30.05], [0.0, 2.81, 29.61], [0.0, 1.4, 39.51], [1.45, 5.61, 39.08], [1.45, 1.4, 37.98], [0.0, 5.61, 37.32], [1.45, 1.4, 35.7], [0.0, 5.61, 35.08], [0.0, 1.4, 34.05], [1.45, 5.61, 33.41], [0.0, 1.4, 31.8], [1.45, 5.61, 31.13], [1.45, 1.4, 30.03], [0.0, 5.6, 29.62]], "largest_force_eV_per_A": 0.054}, "run_times": ["structure search with the learned potential PET-MAD and D3 (64 atoms): 98 s on 16 vCPUs (AMD EPYC).", "r²SCAN+rVV10 potentials and edges of a bulk crystal in our DFT code (10 atoms): 5 s on 16 vCPUs (Intel Xeon).", "HSE06 band edges of a bulk crystal in our DFT code (10 atoms): 27 s on 16 vCPUs (Intel Xeon).", "r²SCAN+rVV10 relaxation of a slab in our DFT code, 5 runs (24 to 64 atoms): 47 to 254 s each on 16 vCPUs (Intel Xeon).", "r²SCAN+rVV10 single point of a slab in our DFT code, 5 runs (24 to 64 atoms): 22 to 205 s each on 16 vCPUs (Intel Xeon)."]}